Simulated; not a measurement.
{"formula": "La2V3Si4", "space_group": "P2_1/c", "property": "magnetic ground state among collinear orders", "method": {"name": "r²SCAN", "program": "dft", "known_error": "On metals of V to Ni other than oxides and halides in our tests, it told rightly whether a magnet has a net moment or is an antiferromagnet in 82 of 96, made strong magnets' net moments 14% too large on average, and gave moments to 13 of 22 that have no magnetic order. Its competing phases and elements may have used any of our builds. Put on one zero, their energies agreed within 0.13 meV per atom in nine of ten, but about one magnetic run in fifty ended in another state."}, "notes": ["The moments are spins alone, and a site's is that within a sphere whose radius is about 0.4 of its atom's shortest bond.", "A label such as V1 counts that element's sites, in the structure's order.", "Plain r²SCAN's moments in the antiferromagnetic metals that we tested were about right where the measured ones are large, but 1 to 2 μB too high where those are about 2 μB or less. Plain r²SCAN also gives moments, small or large, to many metals that have no magnetic order.", "r²SCAN's large moments on V made several metals' volumes over 5% too large in our tests."], "caution": "Some of these results are doubtful; see the notes after them.", "values": {"magnetic_order": "antiferromagnetic", "kind_of_order_is_decided_in_this_method": true, "net_moment_μB_per_formula_unit": 0.0, "site_moments_μB": {"V1": [1.71, -1.71], "V2": [1.33, -1.33]}, "list_of_orders": [{"order": "the ground state's order (spins opposed in all of the V1–V2 pairs at 3.02 Å, all at 3.08 Å, 1/3 of the V2–V2 pairs at 4.86 Å and none of the V1–V1 pairs at 4.96 Å)", "energy_meV_per_magnetic_atom": -16.5}, {"order": "spins opposed in all of the V1–V2 pairs at 3.02 Å, all at 3.08 Å, none of the V2–V2 pairs at 4.86 Å and none of the V1–V1 pairs at 4.96 Å", "energy_meV_per_magnetic_atom": 0}, {"order": "spins opposed in 3/4 of the V1–V2 pairs at 3.02 Å, 3/4 at 3.08 Å, half of the V2–V2 pairs at 4.86 Å and none of the V1–V1 pairs at 4.96 Å", "energy_meV_per_magnetic_atom": 11.9}]}, "structure": {"cell": {"a": 7.13, "b": 7.072, "c": 6.947, "beta": 109.05}, "sites": [["La", "4e", 0.3184, 0.1615, 0.4405], ["V", "2a", 0, 0, 0], ["V", "4e", 0.2314, 0.6654, 0.2452], ["Si", "4e", -0.0043, 0.132, 0.6285], ["Si", "4e", 0.3966, 0.5544, 0.6117]], "relaxed_in": "r²SCAN", "starting_structure": "a guess, made by putting other elements into a known structure and scaling its cell"}, "ground_state": {"method": "r²SCAN", "program": "dft", "energy_above_hull_meV_per_atom": 197}, "notes_on_the_results": {"notes": ["By their coarse meshes of k-points, the list's energies can be several meV off.", "Spins are opposed in all of the V1–V2 pairs at 3.02 Å and in all at 3.06 Å. The spins form alternating (100) layers, 1.6 to 3.6 Å apart.", "This is the lowest state found from 19 collinear starts. The list's distances and energies, per V, are from rougher runs with fewer k-points, on the structure relaxed from parallel spins. With the two compared states relaxed and with the full k-points, this state lies 18.7 meV per V below the state that parallel spins led to. Some spins of a parallel start turned over by themselves, so there is no relaxed parallel state to compare with. The list leaves out further states, from +28 up."]}}